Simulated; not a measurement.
{"film": "amorphous In–Zn oxide (In:Zn = 1:3)", "defect": "one added F", "series": "Added F atoms in amorphous In–Zn oxide (In:Zn = 1:3), from site to site", "method": "Plane-wave PAW DFT in our DFT code, at the one k-point (¼, ¼, ¼) and at the film's own fixed lattice. r²SCAN found the structures, with the middle of a smooth cutoff at 330 eV in the searches and then at 540 eV. HSE06, DD-PBE0 and HISS are single points at those structures, at 510 eV. DD-PBE0 has 1/ε∞ = 0.252 of exact exchange, by the film's calculated ε∞, and HISS is a double range-separated hybrid. An even number of electrons was relaxed without spin, and then tested for a lower magnetic state in r²SCAN, but not in the hybrids. \"HSE06, relaxed\" is no single point, but has each structure converged again in HSE06. At each charge DFT relaxed starting structures about the site. Where a first round of those gave a form of the wanted sort, with an even number of electrons, a learned potential proposed more. The lowest form of that sort was taken, which needn't be the lowest in the cell. Where hops were searched, it then settled, step by step, into any lower minimum that it reaches with its charge kept, either over less than 0.2 eV or, if that minimum is no hop away, by a way no higher than its lowest hop. The film wasn't annealed about it. Only the ion F⁻ was searched, between the film's atoms or in the place of an O that it pushes out. The first starts lay within about 3.5 Å of the chosen O, and were followed wherever they relaxed to. A hop moves the defect by over 1.5 Å, or changes which anions are bonded to each other. It keeps its charge all the way, and in r²SCAN has a barrier back of at least 0.15 eV. Ways on which the charge leaves for a band weren't aimed at, and don't count. A move of under 2.5 Å counts only if the ion both loses a metal and gains one. Changing places with an O was hardly searched. A hop may only cross the void that it's in, and leaving that can take several times as much, so the lowest doesn't show how mobile it is. A hop's barrier is r²SCAN's highest saddle over the start, with no zero-point energy or correction for images. Where it has several, those within 0.1 eV of that one were tested too, and some lower ones, as where its prefactor is large. Its rate adds the waiting time over any of them that lengthens the wait by a quarter or more in some method. An untested one may still be the slowest. A rate is along that one way, and counts no time in any minimum but the start. A hop's end may fall further. A single hop may be undone, so these aren't the activation energies of diffusion. Climbing-image nudged elastic bands (NEBs) ran towards the likeliest neighbouring minima. A saddle was sought at each hump, and any that converged was relaxed down both sides, until saddles, or NEBs with no hump, joined the two ends, or a few rounds had run. The lowest hops found are given, with each sort of end in turn. Rates are from harmonic transition-state theory with quantum modes and no thermal expansion, times Skodje and Truhlar's tunnelling factor for a parabolic barrier. A prefactor is one saddle's rate divided by exp(−barrier/kT), so it includes the zero-point energy, which the barrier leaves out. Every method's rate has r²SCAN's prefactor, in which any other mode within 15 cm⁻¹ of zero counts as 15. The modes are the whole cell's, at the lower cutoff. Structures and charges are r²SCAN's. A way that was still unjoined after a few rounds of NEBs was dropped, unless those put it under every joined hop, in which case more were run. In, Ga and Zn count as bonded to O, F or N within 2.65, 2.35 and 2.5 Å, and to Cl within 0.35 more. Two anions are bonded within 2.1 Å, or 2.3 with Cl. A metal's count of O leaves out an added O₂. Its bond to O is broken or made if it passes that length by 0.15 Å on both sides.", "film's_making": "The film is modelled by 7 cubic, periodic and stoichiometric cells of 153 atoms, with no surface and no hydrogen of their own. A learned potential cooled each from a melt, at 30 K/ps from 1,900 to 700 K, at no pressure. Most compositions were cooled more slowly, but those like this one then tend to crystallise. 3 more of this film's cells were dropped for beginning to crystallise. r²SCAN relaxed the cells to zero pressure, though a cube keeps a shear stress of about 1 GPa, and aged them: it put a vacancy (neutral, and +2) or a proton at each O, or a hydride beside each metal atom, relaxed, undid that and relaxed again, and kept any form that was over 0.04 eV lower with no O–O or metal–metal bond. A wider search can still find lower ones. A sputtered or ALD film isn't made so, and its structure may differ.", "known_errors": "At 14 sites of seven such defects in two compositions, r²SCAN's search was repeated with about twice the starts and paths. Two, of F and Cl in an O's place, found lower starts and hadn't ended. Of the others' 14 lowest barriers, eight stayed within 0.05 eV, and six fell, by 3 to 23%, so a lower hop is often missed. Converged again in cells four times as large, in r²SCAN at the lower cutoff, 13 barriers moved by 0.06 eV (root mean square; 4% of their mean), and one of them by about 20%. Another, which moves 26 atoms, didn't converge there. At the same structures, 94 r²SCAN barriers, none of them O₂'s, differed in VASP by 0.05 eV (root mean square; 4% of their mean), and the oxide ion's by 9%. Against the RPA at the same structures, 131 barriers of F, Cl, N₂ and the oxide ion differed by 8% in r²SCAN, 4% in HSE06, 5% in DD-PBE0 and 14% in HISS (root mean squares, over their mean of 1.3 eV). These defects' prefactors weren't tested, and nor was the harmonic approximation.", "lab_check": "We know of no measured barrier or rate that is surely this defect's, so these values are unchecked.", "cell": {"atoms": "In18 Zn54 O81", "side_Å": 12.42, "film's_density_g/cm³": 6.03}, "site": "cell 7, site 129, an O that was chosen at random, apart from its cell's others", "charges": [{"charge": "−1", "start": {"it_is": "a fluoride ion", "its_anions": [{"atom": "F", "its_metals_(and_how_many_O_each_has)": "Zn at 2.03 Å (4 O), Zn at 2.05 Å (4 O)", "Bader_charge_e": -0.8}]}, "search": "42 relaxations at neighbouring places, 38 NEBs and 40 saddles, some of which may be the same", "hops": [{"hop": "F moves to another place", "its_move_Å": 1.74, "its_metals": {"kept": "Zn", "lost": "Zn", "gained": "InZn"}, "saddles_on_the_way": 1, "film's_change": {"furthest_move": "O by 2.12 Å", "move_over_0.5_Å": "2 O, 1 F and 3 Zn", "bonds_broken": "1 In–O and 2 Zn–O", "bonds_made": "1 In–O and 1 Zn–O"}, "saddle": {"its_unstable_mode_moves_most": "O", "its_anions": [{"atom": "F", "its_metals_(and_how_many_O_each_has)": "Zn at 1.97 Å (3 O), In at 2.39 Å (5 O), Zn at 2.40 Å (4 O)", "Bader_charge_e": -0.81}], "moving_O's_metals": "Zn at 1.82 Å (3 O), Zn at 1.95 Å (4 O), In at 2.10 Å (5 O)", "atoms_within_3.5_Å_of_the_moving_O_xyz": "O 0.00 0.00 0.00; Zn -0.70 -0.76 -1.50; Zn -0.85 1.69 0.49; In 1.84 0.26 0.97; In -0.55 -2.24 1.41; O 1.03 2.32 1.04; O -1.46 0.95 2.16; F 2.45 -0.83 -1.06; O -0.76 -2.62 -0.65; O 1.61 -1.82 1.50; Zn -2.96 -0.13 1.65; O -1.31 3.02 -0.86; O -2.39 -0.93 -2.29; Zn 2.27 0.42 -2.57; Zn -0.26 0.31 3.45", "imaginary_wavenumber_cm⁻¹": 87}, "end": {"it_is": "a fluoride ion", "its_anions": [{"atom": "F", "its_metals_(and_how_many_O_each_has)": "Zn at 2.00 Å (3 O), Zn at 2.03 Å (3 O), In at 2.30 Å (5 O)", "Bader_charge_e": -0.79}]}, "end_over_the_start_eV": {"r²SCAN": 0.72, "HSE06": 0.8, "DD-PBE0": 0.8, "HISS": 0.83, "HSE06, relaxed": 0.8}, "barrier's_range_across_methods": {"eV": 0.13, "percent_of_their_mean": 10}, "zero-point_change_eV": 0.01, "rates": {"100 °C": {"prefactor_THz": 8.4, "log10_of_the_rate_per_second": {"r²SCAN": -3.8, "HSE06": -5.1, "DD-PBE0": -5.1, "HISS": -5.6, "HSE06, relaxed": -5.1}, "range_in_decades": 1.8}, "250 °C": {"prefactor_THz": 9.3, "log10_of_the_rate_per_second": {"r²SCAN": 1.0, "HSE06": 0.1, "DD-PBE0": 0.1, "HISS": -0.2, "HSE06, relaxed": 0.1}, "range_in_decades": 1.3}, "400 °C": {"prefactor_THz": 9.8, "log10_of_the_rate_per_second": {"r²SCAN": 3.7, "HSE06": 3.0, "DD-PBE0": 3.0, "HISS": 2.7, "HSE06, relaxed": 3.0}, "range_in_decades": 1.0}}}, {"hop": "F moves to another place", "its_move_Å": 2.56, "its_metals": {"kept": "none", "lost": "Zn2", "gained": "Zn3"}, "saddles_on_the_way": 1, "film's_change": {"furthest_move": "F by 2.56 Å", "move_over_0.5_Å": "1 F, 5 O and 3 Zn", "bonds_broken": "1 In–O and 4 Zn–O", "bonds_made": "5 Zn–O"}, "saddle": {"its_unstable_mode_moves_most": "O", "its_anions": [{"atom": "F", "its_metals_(and_how_many_O_each_has)": "Zn at 1.92 Å (3 O), Zn at 2.28 Å (4 O)", "Bader_charge_e": -0.8}], "moving_O's_metals": "Zn at 1.87 Å (4 O), In at 2.03 Å (5 O), Zn at 2.05 Å (5 O), Zn at 2.40 Å (4 O), Zn at 2.43 Å (5 O)", "imaginary_wavenumber_cm⁻¹": 120}, "end": {"it_is": "a fluoride ion", "its_anions": [{"atom": "F", "its_metals_(and_how_many_O_each_has)": "Zn at 1.91 Å (3 O), Zn at 2.12 Å (4 O), Zn at 2.16 Å (4 O)", "Bader_charge_e": -0.79}]}, "end_over_the_start_eV": {"r²SCAN": 1.23, "HSE06": 1.32, "DD-PBE0": 1.32, "HISS": 1.53, "HSE06, relaxed": 1.32}, "barrier_eV": {"r²SCAN": 1.45, "HSE06": 1.49, "DD-PBE0": 1.49, "HISS": 1.64, "HSE06, relaxed": 1.49}, "barrier's_range_across_methods": {"eV": 0.19, "percent_of_their_mean": 13}, "zero-point_change_eV": -0.05, "rates": {"100 °C": {"prefactor_THz": 110.0, "log10_of_the_rate_per_second": {"r²SCAN": -5.5, "HSE06": -6.0, "DD-PBE0": -6.1, "HISS": -8.1, "HSE06, relaxed": -6.1}, "range_in_decades": 2.6}, "250 °C": {"prefactor_THz": 97.0, "log10_of_the_rate_per_second": {"r²SCAN": 0.0, "HSE06": -0.3, "DD-PBE0": -0.4, "HISS": -1.8, "HSE06, relaxed": -0.4}, "range_in_decades": 1.8}, "400 °C": {"prefactor_THz": 91.0, "log10_of_the_rate_per_second": {"r²SCAN": 3.1, "HSE06": 2.8, "DD-PBE0": 2.8, "HISS": 1.7, "HSE06, relaxed": 2.8}, "range_in_decades": 1.4}}}], "barriers_of_the_other_hops_that_were_found,_in_r²SCAN_at_the_lower_cutoff_eV": [1.49, 1.52, 1.69, 1.71, 1.74, 1.91], "notes": ["While its hops were searched, it settled 0.08 eV under the first search's lowest form, in r²SCAN, and they start from there.", "r²SCAN's search also met a minimum 0.12 eV under the start, with the defect 5.8 Å away and 5 of the atoms moved by over 0.5 Å."]}], "note_on_the_runs": "A run of rough relaxations has up to four, with the time of all and the steps of the longest.", "run_times": ["rough r²SCAN relaxations of a search, in our DFT code, 12 runs (154 atoms): 93 to 1,723 s each on 4 vCPUs (AMD EPYC, Intel Xeon).", "rough r²SCAN bands, with their saddles and descents, in our DFT code, 38 runs (154 atoms): 224 to 6,300 s each on 4 vCPUs (AMD EPYC, Intel Xeon).", "r²SCAN saddle search and single point, in our DFT code, 2 runs (154 atoms): 410 to 658 s each on 8 vCPUs (Intel Xeon).", "single points in HSE06, DD-PBE0, HISS, with the search for lower states, in our DFT code, 4 runs (154 atoms): 36 to 40 s each on one H100.", "HSE06 saddle search and single point, in our DFT code, 2 runs (154 atoms): 25 to 28 s each on one H100.", "r²SCAN relaxation and single point, in our DFT code, 2 runs (154 atoms): 303 to 326 s each on 8 vCPUs (Intel Xeon).", "HSE06 relaxation and single point, in our DFT code, 2 runs (154 atoms): 20 to 22 s each on one H100.", "the whole cell's rough r²SCAN force constants, by finite differences, in our DFT code, 3 runs (154 atoms): 153 to 199 s each on one H100."]}